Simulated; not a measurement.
{"material": "F-43m BN(100) on I4₁/a CaWO₄(001)", "family": "junctions of semiconductors and insulators", "design": {"substrate": "CaWO4", "film": "BN F-43m", "fit": 1}, "method": "One abrupt interface between two stoichiometric slabs in vacuum, at 0 K, with the film strained to the substrate. Indices are on the axes of each space group's standard setting. Each crystal was relaxed beforehand in r²SCAN+rVV10 in VASP. The learned potential PET-MAD ranked its faces and endings, and with D3 chose the arrangement, and but for magnetic metals and some other magnets set the film's thinning and inner displacements and each slab's far face, which DFT holds as they are. r²SCAN+rVV10 in our DFT code (PAW, 480 eV, dipole correction) relaxed up to 6 Å on each side of the interface, and the same atoms of each slab alone, for up to three pairs of endings. The values are those of the pair with the highest work of separation less the cost of its two cuts, which is the potential's less what the bare slabs gain in DFT. Band edges are those of the unstrained bulk crystals in HSE06, plus any spin–orbit shift from r²SCAN in VASP, lined up by the atoms' potentials in each slab's middle, and followed to the interface along any field there.", "check_against_measurements": {"summary": "The valence offsets were compared with published measurements on 103 pairs, whatever face was measured, and the conduction offsets on 40, many of them derived from measured gaps. They were 0.91 and 0.93 eV off (root mean square). Half of the valence offsets were within 0.38 eV, but 19 missed by over 1 eV, and the worst by 3.9 eV. Sorted afterwards, those with a face that is said to be made neutral by a partly filled plane, or with a warning of a field, did no better than predicting no change, and those with a gap of over 6 eV were about 1.2 eV off. The work and the dipole are unchecked. About a fifth of the library was added after this comparison: most of its magnets, ordered alloys and semimetals, every crystal of over 24 atoms, and those with Pr, Nd or a noble gas.", "properties": {"valence offset": {"bar": "missed, with a mean error in a change of 0.92 eV, against a bar of 0.35 and 1.76 for predicting no change", "least_change_taken_as_resolved": "0.95 eV"}, "conduction offset": {"bar": "missed, with a mean error in a change of 0.70 eV, against a bar of 0.35 and 1.42 for predicting no change", "least_change_taken_as_resolved": "0.95 eV"}}}, "known_limit": "Our DFT code often warns that a k-mesh, which is shifted off Γ, lacks the crystal's symmetry. For 107 bulk crystals with that warning, the HSE06 gaps were within 0.1 eV of VASP's. Its effect on the slabs is untested.", "warnings": ["Nothing tests how far the two crystals would react in time, or whether this interface could be grown. Other faces, endings or oxygen contents can give very different values."], "caution": "Some of these results are doubtful; see the notes after them.", "substrate": {"formula": "CaWO4", "space_group": "I4_1/a", "lattice_lengths_A": [5.222, 5.222, 11.258], "face": "(001)", "cells_in_the_ending": 1, "outer_planes_before_relaxing": "O₂, CaW at 1.0 Å, O₂ at 2.0 Å, O₂ at 2.8 Å", "on_the_relaxed_bare_face": "each element's outermost atom lies at a depth of 0.0 Å for O, 1.0 Å for W and 1.0 Å for Ca", "hse06_gap_eV": 5.58, "r2scan_rvv10_gap_without_spin_orbit_coupling_eV": 4.54, "spin_orbit_coupling_included": true, "bare_ionisation_energy_eV": 8.59, "bare_electron_affinity_eV": 3.0}, "film": {"formula": "BN", "space_group": "F-43m", "lattice_lengths_A": [3.611, 3.611, 3.611], "face": "(100)", "cells_in_the_ending": 2, "outer_planes_before_relaxing": "N, B₂ at 0.9 Å, N₂ at 1.8 Å, B₂ at 2.7 Å", "on_the_relaxed_bare_face": "each element's outermost atom lies at a depth of 0.0 Å for N and 0.9 Å for B", "note": "The lattice lengths are the unstrained crystal's, and the bare levels the strained film's.", "hse06_gap_eV": 5.79, "r2scan_rvv10_gap_without_spin_orbit_coupling_eV": 4.96, "spin_orbit_coupling_included": false, "bare_ionisation_energy_eV": 10.13, "bare_electron_affinity_eV": 4.34}, "fit": "4 cells of BN(100) on 1 of CaWO₄(001), with [011] along [100], in 27.3 Å² and 106 atoms; the film is strained by +2.3% and +2.3% in the plane and −1.1% along its normal", "values": {"valence_offset_eV": 1.2, "conduction_offset_eV": 1.41, "work_of_separation_J_per_m2": 2.54, "shortest_distance_across_A": 1.5, "interface_dipole_eV": 2.75, "alignment": "staggered (type II), with the lower conduction edge in CaWO₄ and the higher valence edge in BN"}, "standard_errors": {}, "definitions": {"valence_offset_eV": "The film's valence edge less the substrate's.", "conduction_offset_eV": "The film's conduction edge less the substrate's.", "work_of_separation_J_per_m2": "The energy to part the interface into two relaxed slabs, with the film still strained.", "shortest_distance_across_A": "The shortest distance between an atom of the substrate and one of the film.", "interface_dipole_eV": "How far joining raises the film's levels against the substrate's, from where a common vacuum level puts them."}, "search": ["the learned potential PET-MAD, with D3's dispersion, relaxed 32 placings of 2 pairs of endings, and has a work of separation of 2.35 J/m² for this one", "CaWO₄ ends, before relaxing and in one cell of its face, in O₂, CaW at 1.0 Å, O₂ at 2.0 Å, O₂ at 2.8 Å", "BN(100) is made neutral by a partly filled outer plane, and ends, before relaxing and in 2 cells of its face, in N, B₂ at 0.9 Å, N₂ at 1.8 Å, B₂ at 2.7 Å"], "other_endings": ["in the same DFT with BN ending in B, N₂ at 0.9 Å, B₂ at 1.8 Å, N₂ at 2.7 Å, which ranks 0.34 J/m² behind: valence offset +2.56 eV, conduction offset +2.77 eV, dipole +0.58 eV and work of separation 1.96 J/m², with a bare ionisation energy of 6.60 eV for BN and B–O nearest across (its joined cell's furthest atom, of O, moved 1.11 Å)"], "bonding": "shortest distance across 1.50 Å (B–O, the film's atom first); contacts within 1.17 times their covalent radii and 0.7 Å of both atoms' shortest: B–O 11.0 per nm² at 1.50–1.68 Å, N–W 7.3 per nm² at 2.14–2.26 Å, N–Ca 7.3 per nm² at 2.42–2.49 Å", "structure": {"cell_A": [[5.222, 0.0, 0.0], [0.0, 5.222, 0.0], [0.0, 0.0, 48.0]], "symbols": "O O Ca W O O O O Ca W O O O O Ca W O O O O Ca W O O O O Ca W O O O O Ca W O O O O Ca W O O N B B N N B B N N B B N N B B N N B B N N B B N N B B N N B B N N B B N N B B N N B B N N B B N N B B N N B B N N B B N N B B N", "substrate_atoms": 42, "positions_from_the_learned_potential_A": [[0.89, 4.07, 7.2], [4.33, 1.17, 7.2], [2.61, 2.61, 8.21], [5.22, 0.0, 8.18], [3.93, 4.31, 9.08], [1.29, 0.91, 9.08], [1.25, 3.47, 10.0], [3.97, 1.75, 10.0], [2.61, 0.0, 10.94], [5.22, 2.61, 10.94], [4.4, 3.86, 11.92], [0.82, 1.36, 11.92], [3.43, 1.35, 12.81], [1.79, 3.87, 12.81], [0.0, 0.0, 13.79], [2.61, 2.61, 13.79], [1.35, 1.79, 14.77], [3.87, 3.43, 14.77], [3.87, 0.82, 15.62], [1.35, 4.4, 15.62], [0.0, 2.61, 16.6], [2.61, 0.0, 16.6], [1.79, 1.26, 17.58], [3.43, 3.96, 17.58], [0.82, 3.96, 18.44], [4.4, 1.26, 18.44], [2.61, 2.61, 19.42], [0.0, 0.0, 19.42], [3.96, 4.4, 20.39], [1.26, 0.82, 20.39], [1.32, 3.41, 21.28], [3.92, 1.81, 21.27], [2.59, 0.01, 22.26], [5.21, 2.63, 22.19], [4.53, 3.95, 23.17], [0.68, 1.38, 23.25], [3.14, 1.47, 24.11], [2.12, 3.89, 24.21], [5.13, 0.03, 24.98], [2.52, 2.58, 25.36], [1.38, 1.3, 26.37], [3.6, 3.85, 26.57], [1.04, 1.25, 40.8], [1.04, 2.26, 39.87], [3.65, 2.86, 39.87], [2.34, 2.56, 39.05], [2.34, 5.17, 39.05], [4.93, 1.25, 38.14], [2.37, 1.25, 38.14], [1.04, 1.25, 37.27], [3.65, 1.25, 37.26], [1.04, 2.56, 36.37], [3.65, 2.56, 36.37], [2.34, 2.56, 35.48], [2.34, 5.17, 35.48], [4.96, 1.25, 34.59], [2.34, 1.25, 34.59], [1.04, 1.25, 33.69], [3.65, 1.25, 33.69], [3.65, 5.17, 32.8], [3.65, 2.56, 32.8], [2.34, 2.56, 31.91], [2.34, 5.17, 31.91], [4.96, 1.25, 31.01], [2.34, 1.25, 31.01], [1.04, 1.25, 30.13], [3.65, 1.25, 30.13], [3.65, 5.16, 29.24], [3.64, 2.56, 29.25], [2.35, 2.56, 28.37], [2.34, 5.17, 28.35], [4.75, 1.29, 27.57], [2.44, 1.21, 27.41], [3.73, 1.31, 26.61], [3.65, 3.86, 40.8], [3.65, 4.87, 39.87], [1.04, 0.25, 39.87], [4.95, 5.17, 39.05], [4.95, 2.56, 39.05], [2.32, 3.86, 38.14], [4.98, 3.86, 38.14], [3.65, 3.86, 37.27], [1.04, 3.86, 37.26], [3.65, 5.17, 36.37], [1.04, 5.17, 36.37], [4.96, 5.17, 35.48], [4.96, 2.56, 35.48], [2.34, 3.86, 34.59], [4.96, 3.86, 34.59], [3.65, 3.86, 33.69], [1.04, 3.86, 33.69], [1.04, 2.56, 32.8], [1.04, 5.17, 32.8], [4.96, 5.17, 31.91], [4.96, 2.56, 31.91], [2.34, 3.86, 31.01], [4.96, 3.86, 31.01], [3.65, 3.87, 30.13], [1.04, 3.87, 30.12], [1.05, 2.55, 29.24], [1.03, 5.18, 29.23], [4.96, 5.17, 28.32], [4.97, 2.55, 28.36], [2.26, 3.89, 27.48], [5.03, 3.8, 27.39], [1.05, 3.82, 26.59]], "relaxed_positions_A": [[0.89, 4.07, 7.2], [4.33, 1.17, 7.2], [2.61, 2.61, 8.21], [5.22, 0.0, 8.18], [3.93, 4.31, 9.08], [1.29, 0.91, 9.08], [1.25, 3.47, 10.0], [3.97, 1.75, 10.0], [2.61, 0.0, 10.94], [5.22, 2.61, 10.94], [4.4, 3.86, 11.92], [0.82, 1.36, 11.92], [3.43, 1.35, 12.81], [1.79, 3.87, 12.81], [0.0, 0.0, 13.79], [2.61, 2.61, 13.79], [1.35, 1.79, 14.77], [3.87, 3.43, 14.77], [3.87, 0.82, 15.62], [1.35, 4.4, 15.62], [0.0, 2.61, 16.6], [2.61, 0.0, 16.6], [1.79, 1.26, 17.58], [3.43, 3.96, 17.58], [0.82, 3.96, 18.44], [4.4, 1.26, 18.44], [2.61, 2.61, 19.42], [0.0, 0.0, 19.42], [3.96, 4.4, 20.39], [1.26, 0.82, 20.39], [1.31, 3.41, 21.25], [3.95, 1.81, 21.24], [2.6, 0.03, 22.26], [5.21, 2.65, 22.19], [4.53, 3.99, 23.12], [0.71, 1.43, 23.28], [3.19, 1.54, 24.05], [2.1, 3.9, 24.17], [5.11, 0.03, 24.95], [2.5, 2.59, 25.32], [1.33, 1.3, 26.34], [3.59, 3.85, 26.49], [1.03, 1.25, 40.75], [1.03, 2.26, 39.82], [3.64, 2.86, 39.82], [2.34, 2.56, 39.01], [2.34, 5.17, 39.01], [4.92, 1.26, 38.09], [2.36, 1.25, 38.09], [1.03, 1.25, 37.22], [3.64, 1.25, 37.21], [1.03, 2.56, 36.32], [3.64, 2.56, 36.32], [2.34, 2.56, 35.43], [2.34, 5.17, 35.43], [4.95, 1.25, 34.54], [2.34, 1.25, 34.54], [1.03, 1.25, 33.64], [3.64, 1.25, 33.64], [3.64, 5.17, 32.75], [3.64, 2.56, 32.75], [2.34, 2.56, 31.86], [2.34, 5.17, 31.86], [4.95, 1.25, 30.97], [2.34, 1.25, 30.97], [1.03, 1.25, 30.07], [3.64, 1.25, 30.07], [3.64, 5.16, 29.18], [3.63, 2.57, 29.19], [2.34, 2.56, 28.31], [2.34, 5.17, 28.29], [4.77, 1.3, 27.48], [2.42, 1.21, 27.36], [3.7, 1.3, 26.55], [3.64, 3.86, 40.75], [3.64, 4.87, 39.82], [1.03, 0.25, 39.82], [4.95, 5.17, 39.01], [4.95, 2.56, 39.01], [2.31, 3.87, 38.09], [4.97, 3.87, 38.09], [3.64, 3.86, 37.22], [1.03, 3.87, 37.21], [3.64, 5.17, 36.32], [1.03, 5.17, 36.32], [4.95, 5.17, 35.43], [4.95, 2.56, 35.43], [2.34, 3.87, 34.54], [4.95, 3.87, 34.54], [3.64, 3.87, 33.64], [1.03, 3.87, 33.64], [1.03, 2.56, 32.75], [1.03, 5.17, 32.75], [4.95, 5.17, 31.86], [4.95, 2.56, 31.86], [2.34, 3.87, 30.97], [4.95, 3.87, 30.97], [3.65, 3.87, 30.07], [1.03, 3.87, 30.07], [1.05, 2.55, 29.18], [1.03, 5.18, 29.17], [4.95, 5.17, 28.25], [4.96, 2.56, 28.3], [2.25, 3.9, 27.42], [5.04, 3.8, 27.34], [1.04, 3.83, 26.53]], "largest_force_eV_per_A": 0.062}, "notes_on_the_results": {"warnings": ["Alone, the slab of BN has states deep in its gap, as a face that isn't fully reconstructed does. Its bare levels, the dipole and the work may therefore be far from a real surface's, and so may the line-up where the crystals hardly bond."]}, "run_times": ["structure search with the learned potential PET-MAD and D3 (106 atoms): 396 s on 16 vCPUs (AMD EPYC).", "r²SCAN+rVV10 potentials and edges of a bulk crystal in our DFT code, 2 runs (2 to 12 atoms): 5 to 8 s each on 16 vCPUs (AMD EPYC, Intel Xeon).", "HSE06 band edges of a bulk crystal in our DFT code, 2 runs (2 to 12 atoms): 6 to 14 s each on 16 vCPUs (AMD EPYC).", "r²SCAN+rVV10 relaxation of a slab in our DFT code, 5 runs (42 to 106 atoms): 44 to 422 s each on 16 vCPUs (Intel Xeon).", "r²SCAN+rVV10 single point of a slab in our DFT code, 5 runs (42 to 106 atoms): 14 to 64 s each on 16 vCPUs (Intel Xeon)."]}